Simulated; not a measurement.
{"property": "local vibrational modes of a defect", "host": "zinc-blende InP", "formula": "InP", "defect": "Cd on a site of In paired with an interstitial H", "symbol": "Cd_In–H_i", "charge": "0", "space_group_of_the_host": "F-43m", "series": ["Local modes of an interstitial H paired with another defect, in zinc-blende InP", "Local modes of Cd_In–H_i in zinc-blende InP, by charge", "Local modes of Cd_In–H_i(0) across hosts"], "method": "Every value is calculated by DFT, and not measured, in the plane-wave PAW program VASP 6.6.1, and is in the meta-GGA r²SCAN unless it's under another method's name. The cell has 64 sites, on the lattice of r²SCAN in our DFT code, with a shifted 2×2×2 k-mesh, a cutoff of 500 eV and the PAW files Cd_GW, H_GW, In_d and P_GW. Each run began with a rough one in PBEsol. The form and spin that it starts from were the lowest at this charge in HSE06, in a search of many sites, shapes and spins in our DFT code, on an earlier build, in which this charge is stable for some Fermi levels. That leaves out states whose carrier spreads into the host's bands. Such a search misses a lower form in about 4% of cases. r²SCAN relaxed that start, and moved the light atom (H#1) by ±0.02 Å along three axes. The other force constants began as the perfect supercell's in r²SCAN, with guessed springs for new bonds. Those that a local mode needs were then calculated, by further moves along it, until at least 95% of it lay along calculated moves. That analysis is by our own code. To compare methods, r²SCAN, the screened hybrid HSE06 and the GGAs PBEsol and RPBE were each set to relax the defect in a cell of 64 sites with one k-point, and to move it there along the highest of those modes, up to three (only the highest of a degenerate set), allowing for a small change in their shape. All keep that one lattice. Each method's own would change its values. A stretch's anharmonic levels solve Schrödinger's equation on r²SCAN's curve along that mode alone. That leaves out its coupling to bends, rotation and the neighbours' own motion, which matters most for H between two atoms or in a strong hydrogen bond. There is no dispersion term, spin–orbit coupling, temperature or zero-point expansion of the lattice.", "lab_check": "For modes of H, r²SCAN passed a check against 43 measured lines, mostly stretches, in Si, Ge, III–V and II–VI compounds and oxides. Taking the anharmonic fundamental where one is given, it was 3.3% off on average and 12% at worst, and its changes between defects in one host were 15% off, with the right sign in all 61 that were over 3%. Ten of those stretches have only a harmonic value, which was 5% too high on average. With the same anharmonic shifts, HSE06 was about 4% off (mostly too high), PBEsol 6% (mostly too low) and RPBE 3%. Over both H and heavier atoms, 45 isotope shifts were 4.6% off. Most of the measured lines were read in abstracts, reviews and tables, and no mode in a gap of the host's bands was among them.", "known_error": "No larger cell was tried in this host. In silicon, a cell of this size with this k-mesh mostly gave wavenumbers up to 3% lower than one of 216 sites, and another structure for H beside Pt or Ag. Harder PAW files at 950 eV changed 115 defects' modes by 0.5% on average and 7% at most. Moving every atom changed three defects' by at most 0.2%. A mode near a band's edge can count as local in one cell and not in another, and one can be missed if it's weakly localised, above all in a gap, or if it lies mostly on a displaced neighbour. Under 1,000 cm⁻¹ HSE06's values, which come from its forces, are now and then rough. ", "definitions": "A local mode here lies outside the perfect crystal's phonon bands (over 1% above their top, or in a gap and 2.5% clear of them), and has at least 30% of its kinetic energy on the light atoms and their neighbours. The defect's other atoms may have modes of their own, which are given apart, and only where they were calculated and lie over 2% above the bands. The point group is that of the atoms within about 3 Å of the defect, to 0.05 Å. Modes that it makes degenerate are given as one, at their mean, since the cell's shape and its k-points can split them, and can lower the point group too. Wavenumbers are harmonic unless they're called anharmonic, and are for each element's commonest isotope. Whether a mode shows in infrared absorption or Raman scattering isn't calculated. A light atom's force constants and own wavenumbers are with every other atom held, along its three principal axes, and aren't lines of a spectrum. Its quartiles are those of the wavenumbers among which its kinetic energy along that axis is shared once all atoms move. Inside the host's bands these are rough, since they rest mostly on the perfect crystal's force constants, and are no sharp lines. A small v is a vacancy.", "structure_in_r²SCAN": {"shape": "One Cd lies 0.62 Å from a 4-fold site of In, with 1 H at 2.12 Å and 3 P at 2.49 Å. One H lies between the sites, with 1 P at 1.41 Å. Those two atoms are 2.12 Å apart.", "point_group": "C3v", "atoms_Å": {"H#1": "0.000 0.000 0.000", "P#2": "-0.820 -0.814 0.816", "Cd#3": "1.221 1.230 -1.228"}, "largest_force_left_eV/Å": 0.008}, "electrons_in_r²SCAN": {"net_spin_μB": 0, "least_gap_within_one_spin_at_the_k_point_eV": 2.0, "energies_of_other_net_spins_above_it_unrelaxed_with_64_sites_and_one_k_point_eV": {"2 μB": 2.01}}, "top_of_the_host's_phonon_bands_in_r²SCAN": "341 cm⁻¹, from the force constants of a perfect cell of 216 sites. Those lack the long-range field of the longest longitudinal optical waves, which may lie higher, or in a gap. Without that field a gap among the optical bands can also close, and a mode in it then isn't listed.", "local_modes": [{"r²SCAN_wavenumber_cm⁻¹": 2403, "degeneracy": 1, "lies": "604% above the host's phonon bands", "motion": "It mainly stretches P#2–H#1.", "shares_of_its_kinetic_energy": {"H#1": 0.97, "P#2": 0.03}, "moves_for_a_longest_of_1": {"H#1": "0.58 0.58 -0.58"}, "changes_of_bonds_with_those_moves": {"H#1–P#2": 1.03, "H#1–Cd#3": -1.0}, "direction_of_H#1's_move": "0° from a ⟨111⟩ direction", "isotopes_in_r²SCAN": [{"change": "D in place of H at H#1", "wavenumber_cm⁻¹": 1723, "shift_cm⁻¹": -679.8, "ratio_of_H's_to_D's": 1.395}], "anharmonic_in_r²SCAN": {"fundamental_cm⁻¹": 2331, "change_from_the_harmonic_%": -3.0, "first_overtone_cm⁻¹": 4603, "fundamental_with_D_cm⁻¹": 1685, "ratio_of_H's_to_D's": 1.383, "change_in_P#2–H#1_in_Å_and_energy_in_eV": ["-0.305 1.654", "-0.153 0.313", "0.000 0.000", "0.153 0.190", "0.305 0.621", "0.458 1.196"]}, "by_method_with_64_sites_and_one_k_point_cm⁻¹": {"r²SCAN": 2416, "HSE06": 2467, "PBEsol": 2296, "RPBE": 2377}, "methods'_range_as_%_of_their_mean": 7.2}, {"r²SCAN_wavenumber_cm⁻¹": 460, "degeneracy": 2, "split_in_this_cell_into_cm⁻¹": [461, 460], "lies": "35% above the host's phonon bands", "motion": "H#1 moves across its bond to P#2: a bend, or wag.", "shares_of_its_kinetic_energy": {"H#1": 0.83, "P#2": 0.14}, "isotopes_in_r²SCAN": [{"change": "D in place of H at H#1", "no_value": "It then mixes with other modes, or no longer counts as local."}], "by_method_with_64_sites_and_one_k_point_cm⁻¹": {"r²SCAN": 468, "HSE06": 486, "PBEsol": 457, "RPBE": 455}, "methods'_range_as_%_of_their_mean": 6.7}, {"r²SCAN_wavenumber_cm⁻¹": 225, "degeneracy": 1, "lies": "in the gap between the host's phonon bands, from 179 to 295 cm⁻¹", "motion": "It's mostly a motion of other atoms, with under a tenth of its kinetic energy on H#1.", "shares_of_its_kinetic_energy": {"P#2": 0.79, "H#1": 0.02}, "moves_for_a_longest_of_1": {"H#1": "-0.63 -0.45 0.54", "P#2": "-0.61 -0.54 0.58", "Cd#3": "0.05 0.04 -0.04"}, "changes_of_bonds_with_those_moves": {"H#1–Cd#3": 1.0}, "isotopes_in_r²SCAN": [{"change": "D in place of H at H#1", "wavenumber_cm⁻¹": 223, "shift_cm⁻¹": -2.5, "ratio_of_H's_to_D's": 1.011}], "by_method_with_64_sites_and_one_k_point_cm⁻¹": {"r²SCAN": 228, "HSE06": 224, "PBEsol": 217, "RPBE": 221}, "methods'_range_as_%_of_their_mean": 5.0}], "modes_above_the_bands_on_the_defect's_other_atoms": [{"r²SCAN_wavenumber_cm⁻¹": 354, "atom_with_the_largest_share": "P (42%), 3.4 Å from the nearest light atom, with Cd at 2.49 Å, In at 2.53 Å, In at 2.53 Å and In at 2.54 Å"}, {"r²SCAN_wavenumber_cm⁻¹": 352, "atom_with_the_largest_share": "P (26%), 3.4 Å from the nearest light atom, with Cd at 2.49 Å, In at 2.53 Å, In at 2.53 Å and In at 2.54 Å"}], "light_atoms_in_r²SCAN": [{"atom": "H#1", "neighbours_Å": {"P#2": 1.414, "Cd#3": 2.124}, "angle_between_them_°": 180, "principal_axes": [{"axis": "-0.58 -0.58 0.58", "force_constant_eV/Å²": 20.8, "own_wavenumber_cm⁻¹": 2370, "quartiles_cm⁻¹": [2400, 2400, 2400]}, {"axis": "0.40 0.41 0.82", "force_constant_eV/Å²": 0.7, "own_wavenumber_cm⁻¹": 435, "quartiles_cm⁻¹": [460, 460, 460]}, {"axis": "-0.71 0.71 -0.01", "force_constant_eV/Å²": 0.7, "own_wavenumber_cm⁻¹": 434, "quartiles_cm⁻¹": [460, 460, 460]}], "harmonic_zero_point_energy_saved_by_D_meV": 58}], "bonds_by_method_with_64_sites_and_one_k_point_Å": {"H#1–P#2": {"r²SCAN": 1.413, "HSE06": 1.41, "PBEsol": 1.434, "RPBE": 1.42}}, "host_crystal": {"primitive_cell_Å": ["2.9534 -2.9534 0.0000", "-2.9534 0.0000 -2.9533", "2.9534 2.9534 0.0000"], "supercell_matrices": {"64 sites": [[-2, -4, -2], [-2, 0, 2], [-2, 0, -2]]}}, "run_times": ["r²SCAN relaxation, force constants and local modes, in VASP, in the small cell, on a 2×2×2 k-mesh (65 atoms): 12,323 s on 32 vCPUs (AMD EPYC).", "r²SCAN relaxation and displacements, in VASP, in the small cell (65 atoms): 2,772 s on 16 vCPUs (AMD EPYC).", "HSE06 relaxation and displacements, in VASP, in the small cell (65 atoms): 3,321 s on 32 vCPUs (Intel Xeon).", "PBEsol relaxation and displacements, in VASP, in the small cell (65 atoms): 469 s on 16 vCPUs (AMD EPYC).", "RPBE relaxation and displacements, in VASP, in the small cell (65 atoms): 383 s on 16 vCPUs (AMD EPYC).", "r²SCAN single point at another spin, in VASP, in the small cell (65 atoms): 297 s on 16 vCPUs (AMD EPYC)."]}